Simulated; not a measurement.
{"property": "nucleation of a metal on a surface: a small cluster, flat against heaped", "metal": "Al", "atoms": 3, "substrate": "bare TiC(100)", "series": ["Al clusters on bare TiC(100), by the number of atoms", "Clusters of 3 atoms on bare TiC(100), by the metal", "Clusters of 3 Al atoms, by the substrate"], "slab": "The slab was cut from the bulk crystal, with 4 atomic layers. The lowest 2 are held at the bulk's places. Its cell has 104 atoms. ", "method": "Plane-wave PAW DFT, with a dipole correction, a 3×3 k-mesh and 0.15 eV of Gaussian smearing, from which the energies are extrapolated to none. r²SCAN+rVV10 (cutoff 450 eV) chose the structures. RPBE (420 eV) and PBEsol (420 eV) relaxed those again wherever they give a value, with no wider search. All are on r²SCAN+rVV10's lattice. In the DFT code each final energy had a search for lower electronic states with collinear spins, which doesn't try every magnetic order. There is no spin–orbit, zero-point or thermal term, and no vibrations were calculated. The free atom is in each method's lowest state, which needn't be the real atom's.", "search": "The learned potentials PET-MAD-S v1.6.0 and PET-OMat-S v1.0.0 (with D3) and a third one relaxed 370 random, grown and altered starts, and any that split or came within 4.3 Å of its periodic image was dropped. r²SCAN+rVV10 at 450 eV on a 2×2 k-mesh shifted off Γ began to relax 12 of their low structures, and went on with 6, of which 3 had the full settings. A potential also chose some of the relaxations' steps, but every structure here ends on DFT's own forces (at most 0.06 eV/Å, or 0.08 in the other relaxed methods).", "definitions": "A cluster is heaped if an atom sits on top of others, or stands over 1.2 Å above one and clearly further from the slab, so an upright one counts. Any other is called flat, and can be tilted, puckered or even three-dimensional. Either may be a saddle. One under which a bond of the slab has parted counts apart, as reacted. Reactions, alloying and defects weren't searched for. But for their difference, the energies are of the lower of flat and heaped, and a positive binding is a gain.", "known_errors": "This method missed our own marks against measurements. In r²SCAN+rVV10, dimers' binding on metals had a median error of 47% (0.09 eV; always guessing the measured median gives 34%), too strong in 6 of 14, with the right sign in 10 of 11 changes over 0.1 eV. Lone atoms' binding, nearly all on metals, had a median error of 26% (0.53 eV; always guessing the measured median gives 15%), too strong in 21 of 26, with the right sign in 48 of 62 changes over 0.1 eV. Whether the flat cluster of six is the lower gave the observed wetting in 50 of 59 pairs, and wrongly said 'wets' in 9 and 'does not wet' in 0, while guessing that metals alone are wetted gets 50. No nitride, silica or passivated face was among these. A search of twice the effort from another seed, on 25 random pairs of this sort, ended over 0.1 eV lower for 8 of 129 structures and as much higher for 1 (by at most 1.2 eV, or 11% of that one's binding against free atoms). It found 6 forms that the first hadn't, and missed 3. With a denser mesh (and a metal one layer thicker) or a wider sheet, the binding per atom of 12 clusters of four against free atoms moved by at most 0.09 eV (2%). Heaped less flat moved by at most 0.11 eV (10% of its mean size), but for one case whose new search missed the lowest heap, by 2.0 eV.", "energies_eV": {"heaped less flat, for the whole cluster (positive if flat is lower)": {"r²SCAN+rVV10": 0.92, "RPBE": 0.53, "PBEsol": 0.88}, "binding per atom, against lone adatoms": {"r²SCAN+rVV10": 0.49, "RPBE": 0.41, "PBEsol": 0.51}, "binding of the last atom, against a lone adatom": {"r²SCAN+rVV10": 0.98, "RPBE": 0.88, "PBEsol": 1.07}, "energy per atom over the bulk metal": {"r²SCAN+rVV10": 0.37, "RPBE": 0.48, "PBEsol": 0.39}, "binding per atom, against free atoms": {"r²SCAN+rVV10": 3.37, "RPBE": 2.67, "PBEsol": 3.42}}, "agreement_on_the_sign": {"heaped less flat, for the whole cluster (positive if flat is lower)": "all 3 methods agree", "binding per atom, against lone adatoms": "all 3 methods agree"}, "structures_in_r²SCAN+rVV10": {"surface_cell_ang": [[11.02, 0.0], [0.0, 11.02]], "flat": {"shape": "planar", "raised_atoms": 0, "distances_between_neighbours_ang": [2.6, 2.6, 3.42], "each_atom's_nearest_in_the_slab_ang": ["C 2.01", "C 1.99", "C 2.00"], "heights_over_the_clean_slab's_highest_atom_but_H_ang": [2.0, 2.0, 2.0], "largest_move_of_a_slab_atom_but_H_ang": 0.08, "bader_charge_e": 1.88, "atoms'_Hirshfeld_moments_muB": [0.1, 0.5, 0.5], "moment_of_the_cell_muB": 1.6, "work_function_eV": 4.59, "binding_within_the_cluster_lifted_off_and_frozen_eV": 3.87, "binding_of_that_frozen_cluster_to_the_slab_eV": 6.24, "distance_to_its_periodic_image_ang": 7.7, "atoms_from_its_middle_ang": ["Al -0.26 1.28 0.00", "Al 1.81 -0.30 0.00", "Al -1.55 -0.98 0.00"], "nearest_slab_atoms_ang": ["C 2.29 -0.39 -1.93", "C -1.97 -1.24 -1.93", "C -0.27 1.34 -2.01", "Ti 0.17 -0.84 -2.16", "Ti 1.87 1.80 -2.08", "Ti -2.42 0.94 -2.08", "Ti -0.70 3.48 -2.09", "Ti -1.54 -3.37 -2.10", "Ti 2.71 -2.52 -2.10", "Ti 4.42 0.06 -2.09", "Ti -4.10 -1.65 -2.09"]}, "heaped": {"shape": "planar", "raised_atoms": 1, "distances_between_neighbours_ang": [2.57, 2.57, 2.6], "each_atom's_nearest_in_the_slab_ang": ["C 1.95", "C 1.95", "C 4.44"], "heights_over_the_clean_slab's_highest_atom_but_H_ang": [1.97, 1.97, 4.18], "largest_move_of_a_slab_atom_but_H_ang": 0.08, "bader_charge_e": 1.38, "atoms'_Hirshfeld_moments_muB": [0.0, 0.0, 0.0], "moment_of_the_cell_muB": 0.0, "work_function_eV": 4.62, "binding_within_the_cluster_lifted_off_and_frozen_eV": 4.17, "binding_of_that_frozen_cluster_to_the_slab_eV": 5.01, "distance_to_its_periodic_image_ang": 9.0, "atoms_from_its_middle_ang": ["Al -1.08 0.73 -0.74", "Al 1.08 -0.72 -0.74", "Al 0.00 0.00 1.48"], "nearest_slab_atoms_ang": ["C 1.31 -0.87 -2.67", "C -1.31 0.88 -2.67", "Ti -0.89 -1.33 -2.79", "Ti 0.90 1.34 -2.79", "Ti 1.71 -3.00 -2.81", "Ti -1.70 3.00 -2.81", "Ti -3.42 0.42 -2.81", "Ti 3.43 -0.41 -2.81"]}}, "lone_adatom": {"binding_against_the_free_atom_eV": {"r²SCAN+rVV10": 2.88, "RPBE": 2.26, "PBEsol": 2.91}, "in_r²SCAN+rVV10": {"each_atom's_nearest_in_the_slab_ang": ["C 1.98"], "heights_over_the_clean_slab's_highest_atom_but_H_ang": [2.08], "largest_move_of_a_slab_atom_but_H_ang": 0.1, "bader_charge_e": 0.75, "atoms'_Hirshfeld_moments_muB": [0.0], "moment_of_the_cell_muB": 0.0, "work_function_eV": 4.59}}, "free_atom's_unpaired_electrons": {"r²SCAN+rVV10": 1.0, "RPBE": 1.0, "PBEsol": 1.0}, "bulk_metal_cohesive_energy_eV": {"r²SCAN+rVV10": 3.74, "RPBE": 3.16, "PBEsol": 3.81}, "clean_slab_in_r²SCAN+rVV10": {"work_function_eV": 4.5}, "other_runs": "Those of the lone adatom, the clean slab and the other references are in this pair's record of two atoms, and each smaller cluster's in its own.", "run_times": ["relaxations with a learned potential, and not DFT, 3 runs (107 atoms): 1 to 12 s each on one shared H100.", "search for a cluster's structures on the learned potential PET-MAD-S v1.6.0 (107 atoms): 353 s on 8 vCPUs (AMD EPYC).", "search for a cluster's structures on the learned potential PET-OMat-S v1.0.0 (107 atoms): 367 s on 8 vCPUs (AMD EPYC).", "r²SCAN+rVV10 points of a first look at a cluster, in the DFT code, 3 runs (107 atoms): 107 to 142 s each on 8 vCPUs (AMD EPYC, AMD EPYC 9755).", "r²SCAN+rVV10 points of a first look at a cluster (first steps chosen on PET-MAD-S v1.6.0, corrected to them), in the DFT code, 4 runs (107 atoms): 103 to 139 s each on 8 vCPUs (AMD EPYC, AMD EPYC 9755, Intel Xeon).", "r²SCAN+rVV10 points of a first look at a cluster (first steps chosen on PET-OMat-S v1.0.0, corrected to them), in the DFT code, 5 runs (107 atoms): 82 to 183 s each on 8 vCPUs (AMD EPYC, AMD EPYC 9755, Intel Xeon).", "r²SCAN+rVV10 points that relax a cluster (first steps chosen on PET-MAD-S v1.6.0, corrected to them), in the DFT code, 2 runs (107 atoms): 147 to 233 s each on 8 vCPUs (AMD EPYC, Intel Xeon).", "r²SCAN+rVV10 points that relax a cluster (first steps chosen on PET-OMat-S v1.0.0, corrected to them), in the DFT code, 2 runs (107 atoms): 84 to 103 s each on 8 vCPUs (AMD EPYC, Intel Xeon).", "r²SCAN+rVV10 points that relax a cluster, with the search for lower states (first steps chosen on PET-OMat-S v1.0.0, corrected to them), in the DFT code, 2 runs (107 atoms): 354 to 2,620 s each on 32 vCPUs (AMD EPYC, Intel Xeon).", "r²SCAN+rVV10 points that relax a cluster, with the search for lower states (first steps chosen on PET-MAD-S v1.6.0, corrected to them), in the DFT code (107 atoms): 3,066 s on 32 vCPUs (Intel Xeon).", "RPBE points that relax a cluster, with the search for lower states (first steps chosen on PET-MAD-S v1.6.0, corrected to them), in the DFT code (107 atoms): 871 s on 32 vCPUs (Intel Xeon).", "PBEsol points that relax a cluster, with the search for lower states (first steps chosen on PET-MAD-S v1.6.0, corrected to them), in the DFT code (107 atoms): 679 s on 32 vCPUs (AMD EPYC).", "r²SCAN+rVV10 single points of a cluster lifted off its slab, with the search for lower states, in the DFT code, 2 runs (3 atoms): 85 to 120 s each on 8 vCPUs (AMD EPYC, Intel Xeon).", "RPBE points that relax a cluster, with the search for lower states (first steps chosen on PET-OMat-S v1.0.0, corrected to them), in the DFT code (107 atoms): 201 s on 32 vCPUs (Intel Xeon).", "PBEsol points that relax a cluster, with the search for lower states (first steps chosen on PET-OMat-S v1.0.0, corrected to them), in the DFT code (107 atoms): 506 s on 32 vCPUs (Intel Xeon)."]}